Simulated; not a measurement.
{"series": "Thermal ALD on Co(0001) with B2H6", "what_changes": "the metal's precursor", "about": "These values are gathered from the members' own records, and the series may have further members that aren't given here. A pair of members is compared in the methods that have both. The methods disagree on it if two put it in opposite orders, each by more than any stated margin, and it's otherwise too close to tell if one is within that margin. Signs are counted likewise. A percentage is null where the mean size is within the margin. Agreement between methods doesn't show that they're right.", "quantities": [{"quantity": "the lowest temperature at which one dose of the precursor by itself leaves a C atom a nm² in broken ligands, in K", "methods_and_checks": ["Our own mean-field simulations of thermal ALD on one face of the film, every 25 °C from 50 to 650 °C, with rate constants from plane-wave DFT: rev-vdW-DF2's structures and vibrations, and each functional's single points. Doses are 10 Pa of the precursor for 2 s and 100 Pa of each co-reactant for 10 s. optB88-vdW is close kin to rev-vdW-DF2, and RPBE has no dispersion, which can give a molecule a false barrier to landing. The model has only the film's own surface and buries free carbon only where a quantity says so, so it can miss the decomposition that ends a real window. It assumes that by-products never return, so that an uphill cycle can run, that a dose of Si or B limits itself, and that just one layer of a compound film can react in a cycle, and mixes freely. It also assumes that H and a co-reactant's own species don't crowd the precursor's, though in DFT's layers they do. Many windows rest on that, so a note gives rev-vdW-DF2's value with shared crowding where it differs. Each cycle has its own list of steps, whose choice can change a carbon-bearing precursor's growth hundreds of times, and decide whether there is any. A full layer can jam, since a step's products need their whole size in it, which can give a false lack of growth. Growth can be very sensitive to those sizes: making one residue 7% smaller cut one cycle's a hundredfold, and giving fragments that differ only in H their own sizes, in place of one, moved some onsets by over 200 K, in several functionals alike. Growth counts as the film's where it's near its composition, the precursor doesn't go on depositing with its residues, and no one foreign solid stays favoured, with over one atom a nm² of its foreign elements on the face, through all the doses (in unlimited growth, the precursor's) of the last cycle, or of most of the last ones where they swing. One usually is after some dose, so a real film may be impure. Growth doesn't count as self-limited where a longer dose of the precursor, or of a co-reactant with Al or Zn, was found to raise the deposit steeply, to several layers. All four functionals put every checked deposition from a halide, a carbonyl or RuO4 too far uphill, by about half of its enthalpy's mean size, so a lack of growth, or etching, may be false even where they agree. This model missed our pass mark against published processes (70% of each outcome right, and temperatures within 50 K, better than guessing their median and 75% in order). So did an earlier version, whose cases guided its changes. It ran at its own doses, on flat faces, and is fitted to no case, but wasn't built blind to any. Growth counted, self-limited or not, at any temperature that the paper tried, unless one foreign solid stayed favoured. The figures are rev-vdW-DF2's. Its new cases are too few for a pass. Of 6 processes that grew the metal, it grew it in 3, but all of those are just old cases with one more dose. In 6 that grew an oxide or a nitride, it grew no metal, but nothing else either. For 7 precursors, its temperatures of decomposition were a mean 219 K from the published ones (42% of the absolute temperature; +162 K with its sign), or 120 K (23%; +40 K) if their carbon can become graphite, against 85 K for guessing their median. Many of the published ones are only upper bounds, and one is disputed. On the old cases, which are no test of the changes, it grew the metal in 19 of the 24 that did (RPBE in 4, and rev-vdW-DF2 in 2 if every adsorbate crowds every other), and wrongly in 3 of the 11 that didn't. It was off by 78 K (16%; +58 K) in 18 lowest reported temperatures of growth, against 47 K for guessing, and by 267 K (50%; +255 K) in 8 of decomposition, or 126 K (24%; +37 K) with graphite, against 86 K. Temperatures outside 50 to 650 °C count as those ends, and without graphite 9 of the 15 precursors didn't decompose below 650 °C. Most of the processes that grew the metal burn the ligands of Ru, Rh or Ir, and none confirms the model's growth from a chloride, or of a silicide or an aluminide. The model also missed our pass mark on published processes for Co, Cu, Ni, Pt, W and four nitrides, with no silicide or aluminide among them. They were listed beforehand, but the model was then changed after runs on closely related cycles, and a few weren't calculated. In rev-vdW-DF2 it grew the metal in 13 of 15 that did (7 if every adsorbate crowds every other, and 4 in RPBE), though two of those were only a Cu precursor's own decomposition. The count stayed at 13 until more of nitrogen's steps were added, which made it 14, but that came after these results had been seen, so the gain is no test. It grew the metal in just 2 of 12 more that had been set aside as poorer tests. It grew a conducting nitride in 2 of 10 that did, and only from 450 °C. Of 28 that gave an oxide, another nitride or nothing, it wrongly grew the conductor in 11 (4 with that crowding), and nothing in 14. With O₂ or O₃ as the only co-reactant, all 12 processes of Co, Cu, Ni and W really gave oxides, but it gave the metal in 7. It was off by a mean 122 K (23% of the absolute temperature; +89 K with its sign) in 11 lowest reported temperatures of growth, most of all on the nitrides, against 79 K for guessing their median. In 11 temperatures of decomposition, many only bounds and none on Cu or Ni, it was off by 264 K (51%; +264 K), or 135 K (26%; +84 K) with graphite, against 66 K. Those figures count as 650 °C the 2 that didn't grow below that, and the 7 that didn't decompose (1 with graphite)."], "members": [{"member": "Co(Me-amd)2", "note": "None up to 923 K in RPBE. Perhaps lower in rev-vdW-DF2, r²SCAN+rVV10 and optB88-vdW. The precursor's carbon has no sink in the model's main runs, so any that stays shuts the face, and limits the growth by assumption. A lack of deposition by the precursor alone, or a window's upper end, is therefore no sign that it's stable. In the other limit, if its carbon can also become graphite with no barrier, which may be too easy, the precursor alone first goes on depositing at 250 °C in rev-vdW-DF2. Only bare C atoms and chains become graphite, so any other fragments can jam the face, and delay that by over 100 K. Each functional takes free Co(Me-amd)2 at its own lowest spin, with 1 unpaired electron in rev-vdW-DF2, but 3 in r²SCAN+rVV10. On the face they all began from rev-vdW-DF2's spin, so one that favours another may bind it too weakly, by up to several tenths of an eV. Near or below the simulated amounts of C*, DFT's layers rebuild the face or react, so their saturation is unsure, and a real face may go on reacting.", "rev-vdW-DF2": 323.0, "r²SCAN+rVV10": 323.0, "optB88-vdW": 323.0}, {"member": "Co(acac)2", "note": "None up to 923 K in RPBE. Perhaps lower in rev-vdW-DF2, r²SCAN+rVV10 and optB88-vdW. With no Hubbard U, rev-vdW-DF2 forms CoO from its elements with a static energy of -1.58 eV, 32% less in size than r²SCAN+rVV10's -2.33, so it may miss an oxide. The precursor's carbon has no sink in the model's main runs, so any that stays shuts the face, and limits the growth by assumption. A lack of deposition by the precursor alone, or a window's upper end, is therefore no sign that it's stable. In the other limit, if its carbon can also become graphite with no barrier, which may be too easy, the precursor alone first goes on depositing at 150 °C in rev-vdW-DF2. Only bare C atoms and chains become graphite, so any other fragments can jam the face, and delay that by over 100 K. Each functional takes free Co(acac)2 at its own lowest spin, with 1 unpaired electron in rev-vdW-DF2, but 3 in r²SCAN+rVV10. On the face they all began from rev-vdW-DF2's spin, so one that favours another may bind it too weakly, by up to several tenths of an eV. Near or below the simulated amounts of C*, DFT's layers rebuild the face or react, so their saturation is unsure, and a real face may go on reacting.", "rev-vdW-DF2": 323.0, "r²SCAN+rVV10": 323.0, "optB88-vdW": 323.0}, {"member": "Co(acac)3", "note": "None up to 923 K in RPBE. Perhaps lower in rev-vdW-DF2, r²SCAN+rVV10 and optB88-vdW. With no Hubbard U, rev-vdW-DF2 forms CoO from its elements with a static energy of -1.58 eV, 32% less in size than r²SCAN+rVV10's -2.33, so it may miss an oxide. As the precursor lands, a ligand already lets go of much of its hold on the metal, so its binding includes that, and its first barriers aren't those of the whole molecule. Whether a search finds such a form is partly chance, and can make similar precursors' binding differ by over 2 eV. The precursor's carbon has no sink in the model's main runs, so any that stays shuts the face, and limits the growth by assumption. A lack of deposition by the precursor alone, or a window's upper end, is therefore no sign that it's stable. In the other limit, if its carbon can also become graphite with no barrier, which may be too easy, the precursor alone first goes on depositing at 175 °C in rev-vdW-DF2. Only bare C atoms and chains become graphite, so any other fragments can jam the face, and delay that by over 100 K. Near or below the simulated amounts of C*, DFT's layers rebuild the face or react, so their saturation is unsure, and a real face may go on reacting.", "rev-vdW-DF2": 323.0, "r²SCAN+rVV10": 323.0, "optB88-vdW": 323.0}, {"member": "Co(iPr-amd)2", "note": "None up to 923 K in RPBE. Perhaps lower in rev-vdW-DF2, r²SCAN+rVV10 and optB88-vdW. As the precursor lands, a ligand already lets go of much of its hold on the metal, so its binding includes that, and its first barriers aren't those of the whole molecule. Whether a search finds such a form is partly chance, and can make similar precursors' binding differ by over 2 eV. The precursor's carbon has no sink in the model's main runs, so any that stays shuts the face, and limits the growth by assumption. A lack of deposition by the precursor alone, or a window's upper end, is therefore no sign that it's stable. In the other limit, if its carbon can also become graphite with no barrier, which may be too easy, the precursor alone first goes on depositing at 375 °C in rev-vdW-DF2. Only bare C atoms and chains become graphite, so any other fragments can jam the face, and delay that by over 100 K. Each functional takes free Co(iPr-amd)2 at its own lowest spin, with 1 unpaired electron in rev-vdW-DF2, but 3 in r²SCAN+rVV10 and 3 in RPBE. On the face they all began from rev-vdW-DF2's spin, so one that favours another may bind it too weakly, by up to several tenths of an eV. Near or below the simulated amounts of C*, DFT's layers rebuild the face or react, so their saturation is unsure, and a real face may go on reacting.", "rev-vdW-DF2": 323.0, "r²SCAN+rVV10": 323.0, "optB88-vdW": 323.0}, {"member": "Co(tmeda)Cl2", "note": "None up to 923 K in RPBE. The precursor's carbon has no sink in the model's main runs, so any that stays shuts the face, and limits the growth by assumption. A lack of deposition by the precursor alone, or a window's upper end, is therefore no sign that it's stable. In the other limit, if its carbon can also become graphite with no barrier, which may be too easy, the precursor alone still stops up to 650 °C in rev-vdW-DF2. Other residues, or fragments that don't reach bare C, can still shut the face, so that is no sign of stability either. Near or below the simulated amounts of C*, DFT's layers rebuild the face or react, so their saturation is unsure, and a real face may go on reacting.", "r²SCAN+rVV10": 498.0}]}, {"quantity": "the lowest temperature at which the precursor by itself goes on depositing if its carbon can also become graphite with no barrier, in K", "methods_and_checks": ["Our own mean-field simulations of thermal ALD on one face of the film, every 25 °C from 50 to 650 °C, with rate constants from plane-wave DFT: rev-vdW-DF2's structures and vibrations, and each functional's single points. Doses are 10 Pa of the precursor for 2 s and 100 Pa of each co-reactant for 10 s. optB88-vdW is close kin to rev-vdW-DF2, and RPBE has no dispersion, which can give a molecule a false barrier to landing. The model has only the film's own surface and buries free carbon only where a quantity says so, so it can miss the decomposition that ends a real window. It assumes that by-products never return, so that an uphill cycle can run, that a dose of Si or B limits itself, and that just one layer of a compound film can react in a cycle, and mixes freely. It also assumes that H and a co-reactant's own species don't crowd the precursor's, though in DFT's layers they do. Many windows rest on that, so a note gives rev-vdW-DF2's value with shared crowding where it differs. Each cycle has its own list of steps, whose choice can change a carbon-bearing precursor's growth hundreds of times, and decide whether there is any. A full layer can jam, since a step's products need their whole size in it, which can give a false lack of growth. Growth can be very sensitive to those sizes: making one residue 7% smaller cut one cycle's a hundredfold, and giving fragments that differ only in H their own sizes, in place of one, moved some onsets by over 200 K, in several functionals alike. Growth counts as the film's where it's near its composition, the precursor doesn't go on depositing with its residues, and no one foreign solid stays favoured, with over one atom a nm² of its foreign elements on the face, through all the doses (in unlimited growth, the precursor's) of the last cycle, or of most of the last ones where they swing. One usually is after some dose, so a real film may be impure. Growth doesn't count as self-limited where a longer dose of the precursor, or of a co-reactant with Al or Zn, was found to raise the deposit steeply, to several layers. All four functionals put every checked deposition from a halide, a carbonyl or RuO4 too far uphill, by about half of its enthalpy's mean size, so a lack of growth, or etching, may be false even where they agree. This model missed our pass mark against published processes (70% of each outcome right, and temperatures within 50 K, better than guessing their median and 75% in order). So did an earlier version, whose cases guided its changes. It ran at its own doses, on flat faces, and is fitted to no case, but wasn't built blind to any. Growth counted, self-limited or not, at any temperature that the paper tried, unless one foreign solid stayed favoured. The figures are rev-vdW-DF2's. Its new cases are too few for a pass. Of 6 processes that grew the metal, it grew it in 3, but all of those are just old cases with one more dose. In 6 that grew an oxide or a nitride, it grew no metal, but nothing else either. For 7 precursors, its temperatures of decomposition were a mean 219 K from the published ones (42% of the absolute temperature; +162 K with its sign), or 120 K (23%; +40 K) if their carbon can become graphite, against 85 K for guessing their median. Many of the published ones are only upper bounds, and one is disputed. On the old cases, which are no test of the changes, it grew the metal in 19 of the 24 that did (RPBE in 4, and rev-vdW-DF2 in 2 if every adsorbate crowds every other), and wrongly in 3 of the 11 that didn't. It was off by 78 K (16%; +58 K) in 18 lowest reported temperatures of growth, against 47 K for guessing, and by 267 K (50%; +255 K) in 8 of decomposition, or 126 K (24%; +37 K) with graphite, against 86 K. Temperatures outside 50 to 650 °C count as those ends, and without graphite 9 of the 15 precursors didn't decompose below 650 °C. Most of the processes that grew the metal burn the ligands of Ru, Rh or Ir, and none confirms the model's growth from a chloride, or of a silicide or an aluminide. The model also missed our pass mark on published processes for Co, Cu, Ni, Pt, W and four nitrides, with no silicide or aluminide among them. They were listed beforehand, but the model was then changed after runs on closely related cycles, and a few weren't calculated. In rev-vdW-DF2 it grew the metal in 13 of 15 that did (7 if every adsorbate crowds every other, and 4 in RPBE), though two of those were only a Cu precursor's own decomposition. The count stayed at 13 until more of nitrogen's steps were added, which made it 14, but that came after these results had been seen, so the gain is no test. It grew the metal in just 2 of 12 more that had been set aside as poorer tests. It grew a conducting nitride in 2 of 10 that did, and only from 450 °C. Of 28 that gave an oxide, another nitride or nothing, it wrongly grew the conductor in 11 (4 with that crowding), and nothing in 14. With O₂ or O₃ as the only co-reactant, all 12 processes of Co, Cu, Ni and W really gave oxides, but it gave the metal in 7. It was off by a mean 122 K (23% of the absolute temperature; +89 K with its sign) in 11 lowest reported temperatures of growth, most of all on the nitrides, against 79 K for guessing their median. In 11 temperatures of decomposition, many only bounds and none on Cu or Ni, it was off by 264 K (51%; +264 K), or 135 K (26%; +84 K) with graphite, against 66 K. Those figures count as 650 °C the 2 that didn't grow below that, and the 7 that didn't decompose (1 with graphite)."], "members": [{"member": "Co(Me-amd)2", "note": "No temperature can be given in RPBE. The precursor's carbon has no sink in the model's main runs, so any that stays shuts the face, and limits the growth by assumption. A lack of deposition by the precursor alone, or a window's upper end, is therefore no sign that it's stable. In the other limit, if its carbon can also become graphite with no barrier, which may be too easy, the precursor alone first goes on depositing at 250 °C in rev-vdW-DF2. Only bare C atoms and chains become graphite, so any other fragments can jam the face, and delay that by over 100 K. Each functional takes free Co(Me-amd)2 at its own lowest spin, with 1 unpaired electron in rev-vdW-DF2, but 3 in r²SCAN+rVV10. On the face they all began from rev-vdW-DF2's spin, so one that favours another may bind it too weakly, by up to several tenths of an eV. Near or below the simulated amounts of C*, DFT's layers rebuild the face or react, so their saturation is unsure, and a real face may go on reacting.", "rev-vdW-DF2": 523.0, "r²SCAN+rVV10": 573.0, "optB88-vdW": 548.0}, {"member": "Co(acac)2", "note": "No temperature can be given in RPBE. With no Hubbard U, rev-vdW-DF2 forms CoO from its elements with a static energy of -1.58 eV, 32% less in size than r²SCAN+rVV10's -2.33, so it may miss an oxide. The precursor's carbon has no sink in the model's main runs, so any that stays shuts the face, and limits the growth by assumption. A lack of deposition by the precursor alone, or a window's upper end, is therefore no sign that it's stable. In the other limit, if its carbon can also become graphite with no barrier, which may be too easy, the precursor alone first goes on depositing at 150 °C in rev-vdW-DF2. Only bare C atoms and chains become graphite, so any other fragments can jam the face, and delay that by over 100 K. Each functional takes free Co(acac)2 at its own lowest spin, with 1 unpaired electron in rev-vdW-DF2, but 3 in r²SCAN+rVV10. On the face they all began from rev-vdW-DF2's spin, so one that favours another may bind it too weakly, by up to several tenths of an eV. Near or below the simulated amounts of C*, DFT's layers rebuild the face or react, so their saturation is unsure, and a real face may go on reacting.", "rev-vdW-DF2": 423.0, "optB88-vdW": 423.0}, {"member": "Co(acac)3", "note": "No temperature can be given in RPBE. With no Hubbard U, rev-vdW-DF2 forms CoO from its elements with a static energy of -1.58 eV, 32% less in size than r²SCAN+rVV10's -2.33, so it may miss an oxide. As the precursor lands, a ligand already lets go of much of its hold on the metal, so its binding includes that, and its first barriers aren't those of the whole molecule. Whether a search finds such a form is partly chance, and can make similar precursors' binding differ by over 2 eV. The precursor's carbon has no sink in the model's main runs, so any that stays shuts the face, and limits the growth by assumption. A lack of deposition by the precursor alone, or a window's upper end, is therefore no sign that it's stable. In the other limit, if its carbon can also become graphite with no barrier, which may be too easy, the precursor alone first goes on depositing at 175 °C in rev-vdW-DF2. Only bare C atoms and chains become graphite, so any other fragments can jam the face, and delay that by over 100 K. Near or below the simulated amounts of C*, DFT's layers rebuild the face or react, so their saturation is unsure, and a real face may go on reacting.", "rev-vdW-DF2": 448.0, "optB88-vdW": 423.0}, {"member": "Co(iPr-amd)2", "note": "No temperature can be given in RPBE. As the precursor lands, a ligand already lets go of much of its hold on the metal, so its binding includes that, and its first barriers aren't those of the whole molecule. Whether a search finds such a form is partly chance, and can make similar precursors' binding differ by over 2 eV. The precursor's carbon has no sink in the model's main runs, so any that stays shuts the face, and limits the growth by assumption. A lack of deposition by the precursor alone, or a window's upper end, is therefore no sign that it's stable. In the other limit, if its carbon can also become graphite with no barrier, which may be too easy, the precursor alone first goes on depositing at 375 °C in rev-vdW-DF2. Only bare C atoms and chains become graphite, so any other fragments can jam the face, and delay that by over 100 K. Each functional takes free Co(iPr-amd)2 at its own lowest spin, with 1 unpaired electron in rev-vdW-DF2, but 3 in r²SCAN+rVV10 and 3 in RPBE. On the face they all began from rev-vdW-DF2's spin, so one that favours another may bind it too weakly, by up to several tenths of an eV. Near or below the simulated amounts of C*, DFT's layers rebuild the face or react, so their saturation is unsure, and a real face may go on reacting.", "rev-vdW-DF2": 648.0, "optB88-vdW": 648.0}, {"member": "Co(tmeda)Cl2", "note": "No temperature can be given in rev-vdW-DF2, r²SCAN+rVV10, optB88-vdW and RPBE. The precursor's carbon has no sink in the model's main runs, so any that stays shuts the face, and limits the growth by assumption. A lack of deposition by the precursor alone, or a window's upper end, is therefore no sign that it's stable. In the other limit, if its carbon can also become graphite with no barrier, which may be too easy, the precursor alone still stops up to 650 °C in rev-vdW-DF2. Other residues, or fragments that don't reach bare C, can still shut the face, so that is no sign of stability either. Near or below the simulated amounts of C*, DFT's layers rebuild the face or react, so their saturation is unsure, and a real face may go on reacting."}]}, {"quantity": "the width of the film's window of self-limited growth up to 400 °C, in K (25 for each temperature in it)", "methods_and_checks": ["Our own mean-field simulations of thermal ALD on one face of the film, every 25 °C from 50 to 650 °C, with rate constants from plane-wave DFT: rev-vdW-DF2's structures and vibrations, and each functional's single points. Doses are 10 Pa of the precursor for 2 s and 100 Pa of each co-reactant for 10 s. optB88-vdW is close kin to rev-vdW-DF2, and RPBE has no dispersion, which can give a molecule a false barrier to landing. The model has only the film's own surface and buries free carbon only where a quantity says so, so it can miss the decomposition that ends a real window. It assumes that by-products never return, so that an uphill cycle can run, that a dose of Si or B limits itself, and that just one layer of a compound film can react in a cycle, and mixes freely. It also assumes that H and a co-reactant's own species don't crowd the precursor's, though in DFT's layers they do. Many windows rest on that, so a note gives rev-vdW-DF2's value with shared crowding where it differs. Each cycle has its own list of steps, whose choice can change a carbon-bearing precursor's growth hundreds of times, and decide whether there is any. A full layer can jam, since a step's products need their whole size in it, which can give a false lack of growth. Growth can be very sensitive to those sizes: making one residue 7% smaller cut one cycle's a hundredfold, and giving fragments that differ only in H their own sizes, in place of one, moved some onsets by over 200 K, in several functionals alike. Growth counts as the film's where it's near its composition, the precursor doesn't go on depositing with its residues, and no one foreign solid stays favoured, with over one atom a nm² of its foreign elements on the face, through all the doses (in unlimited growth, the precursor's) of the last cycle, or of most of the last ones where they swing. One usually is after some dose, so a real film may be impure. Growth doesn't count as self-limited where a longer dose of the precursor, or of a co-reactant with Al or Zn, was found to raise the deposit steeply, to several layers. All four functionals put every checked deposition from a halide, a carbonyl or RuO4 too far uphill, by about half of its enthalpy's mean size, so a lack of growth, or etching, may be false even where they agree. This model missed our pass mark against published processes (70% of each outcome right, and temperatures within 50 K, better than guessing their median and 75% in order). So did an earlier version, whose cases guided its changes. It ran at its own doses, on flat faces, and is fitted to no case, but wasn't built blind to any. Growth counted, self-limited or not, at any temperature that the paper tried, unless one foreign solid stayed favoured. The figures are rev-vdW-DF2's. Its new cases are too few for a pass. Of 6 processes that grew the metal, it grew it in 3, but all of those are just old cases with one more dose. In 6 that grew an oxide or a nitride, it grew no metal, but nothing else either. For 7 precursors, its temperatures of decomposition were a mean 219 K from the published ones (42% of the absolute temperature; +162 K with its sign), or 120 K (23%; +40 K) if their carbon can become graphite, against 85 K for guessing their median. Many of the published ones are only upper bounds, and one is disputed. On the old cases, which are no test of the changes, it grew the metal in 19 of the 24 that did (RPBE in 4, and rev-vdW-DF2 in 2 if every adsorbate crowds every other), and wrongly in 3 of the 11 that didn't. It was off by 78 K (16%; +58 K) in 18 lowest reported temperatures of growth, against 47 K for guessing, and by 267 K (50%; +255 K) in 8 of decomposition, or 126 K (24%; +37 K) with graphite, against 86 K. Temperatures outside 50 to 650 °C count as those ends, and without graphite 9 of the 15 precursors didn't decompose below 650 °C. Most of the processes that grew the metal burn the ligands of Ru, Rh or Ir, and none confirms the model's growth from a chloride, or of a silicide or an aluminide. The model also missed our pass mark on published processes for Co, Cu, Ni, Pt, W and four nitrides, with no silicide or aluminide among them. They were listed beforehand, but the model was then changed after runs on closely related cycles, and a few weren't calculated. In rev-vdW-DF2 it grew the metal in 13 of 15 that did (7 if every adsorbate crowds every other, and 4 in RPBE), though two of those were only a Cu precursor's own decomposition. The count stayed at 13 until more of nitrogen's steps were added, which made it 14, but that came after these results had been seen, so the gain is no test. It grew the metal in just 2 of 12 more that had been set aside as poorer tests. It grew a conducting nitride in 2 of 10 that did, and only from 450 °C. Of 28 that gave an oxide, another nitride or nothing, it wrongly grew the conductor in 11 (4 with that crowding), and nothing in 14. With O₂ or O₃ as the only co-reactant, all 12 processes of Co, Cu, Ni and W really gave oxides, but it gave the metal in 7. It was off by a mean 122 K (23% of the absolute temperature; +89 K with its sign) in 11 lowest reported temperatures of growth, most of all on the nitrides, against 79 K for guessing their median. In 11 temperatures of decomposition, many only bounds and none on Cu or Ni, it was off by 264 K (51%; +264 K), or 135 K (26%; +84 K) with graphite, against 66 K. Those figures count as 650 °C the 2 that didn't grow below that, and the 7 that didn't decompose (1 with graphite)."], "members": [{"member": "Co(Me-amd)2", "note": "The precursor's carbon has no sink in the model's main runs, so any that stays shuts the face, and limits the growth by assumption. A lack of deposition by the precursor alone, or a window's upper end, is therefore no sign that it's stable. In the other limit, if its carbon can also become graphite with no barrier, which may be too easy, the precursor alone first goes on depositing at 250 °C in rev-vdW-DF2. Only bare C atoms and chains become graphite, so any other fragments can jam the face, and delay that by over 100 K. Each functional takes free Co(Me-amd)2 at its own lowest spin, with 1 unpaired electron in rev-vdW-DF2, but 3 in r²SCAN+rVV10. On the face they all began from rev-vdW-DF2's spin, so one that favours another may bind it too weakly, by up to several tenths of an eV. Near or below the simulated amounts of B* and C*, DFT's layers rebuild the face or react, so their saturation is unsure, and a real face may go on reacting.", "rev-vdW-DF2": 0.0, "r²SCAN+rVV10": 0.0, "optB88-vdW": 0.0, "RPBE": 0.0}, {"member": "Co(acac)2", "note": "With no Hubbard U, rev-vdW-DF2 forms CoO from its elements with a static energy of -1.58 eV, 32% less in size than r²SCAN+rVV10's -2.33, so it may miss an oxide. The precursor's carbon has no sink in the model's main runs, so any that stays shuts the face, and limits the growth by assumption. A lack of deposition by the precursor alone, or a window's upper end, is therefore no sign that it's stable. In the other limit, if its carbon can also become graphite with no barrier, which may be too easy, the precursor alone first goes on depositing at 150 °C in rev-vdW-DF2. Only bare C atoms and chains become graphite, so any other fragments can jam the face, and delay that by over 100 K. Each functional takes free Co(acac)2 at its own lowest spin, with 1 unpaired electron in rev-vdW-DF2, but 3 in r²SCAN+rVV10. On the face they all began from rev-vdW-DF2's spin, so one that favours another may bind it too weakly, by up to several tenths of an eV. Near or below the simulated amounts of B* and C*, DFT's layers rebuild the face or react, so their saturation is unsure, and a real face may go on reacting.", "rev-vdW-DF2": 0.0, "r²SCAN+rVV10": 0.0, "optB88-vdW": 0.0, "RPBE": 0.0}, {"member": "Co(acac)3", "note": "With no Hubbard U, rev-vdW-DF2 forms CoO from its elements with a static energy of -1.58 eV, 32% less in size than r²SCAN+rVV10's -2.33, so it may miss an oxide. As the precursor lands, a ligand already lets go of much of its hold on the metal, so its binding includes that, and its first barriers aren't those of the whole molecule. Whether a search finds such a form is partly chance, and can make similar precursors' binding differ by over 2 eV. The precursor's carbon has no sink in the model's main runs, so any that stays shuts the face, and limits the growth by assumption. A lack of deposition by the precursor alone, or a window's upper end, is therefore no sign that it's stable. In the other limit, if its carbon can also become graphite with no barrier, which may be too easy, the precursor alone first goes on depositing at 175 °C in rev-vdW-DF2. Only bare C atoms and chains become graphite, so any other fragments can jam the face, and delay that by over 100 K. Near or below the simulated amounts of B* and C*, DFT's layers rebuild the face or react, so their saturation is unsure, and a real face may go on reacting.", "rev-vdW-DF2": 0.0, "r²SCAN+rVV10": 0.0, "optB88-vdW": 0.0, "RPBE": 0.0}, {"member": "Co(iPr-amd)2", "note": "As the precursor lands, a ligand already lets go of much of its hold on the metal, so its binding includes that, and its first barriers aren't those of the whole molecule. Whether a search finds such a form is partly chance, and can make similar precursors' binding differ by over 2 eV. The precursor's carbon has no sink in the model's main runs, so any that stays shuts the face, and limits the growth by assumption. A lack of deposition by the precursor alone, or a window's upper end, is therefore no sign that it's stable. In the other limit, if its carbon can also become graphite with no barrier, which may be too easy, the precursor alone first goes on depositing at 375 °C in rev-vdW-DF2. Only bare C atoms and chains become graphite, so any other fragments can jam the face, and delay that by over 100 K. Each functional takes free Co(iPr-amd)2 at its own lowest spin, with 1 unpaired electron in rev-vdW-DF2, but 3 in r²SCAN+rVV10 and 3 in RPBE. On the face they all began from rev-vdW-DF2's spin, so one that favours another may bind it too weakly, by up to several tenths of an eV. Near or below the simulated amounts of B* and C*, DFT's layers rebuild the face or react, so their saturation is unsure, and a real face may go on reacting.", "rev-vdW-DF2": 0.0, "r²SCAN+rVV10": 0.0, "optB88-vdW": 0.0, "RPBE": 0.0}, {"member": "Co(tmeda)Cl2", "note": "The precursor's carbon has no sink in the model's main runs, so any that stays shuts the face, and limits the growth by assumption. A lack of deposition by the precursor alone, or a window's upper end, is therefore no sign that it's stable. In the other limit, if its carbon can also become graphite with no barrier, which may be too easy, the precursor alone still stops up to 650 °C in rev-vdW-DF2. Other residues, or fragments that don't reach bare C, can still shut the face, so that is no sign of stability either. Near or below the simulated amounts of B* and C*, DFT's layers rebuild the face or react, so their saturation is unsure, and a real face may go on reacting.", "rev-vdW-DF2": 0.0, "r²SCAN+rVV10": 0.0, "optB88-vdW": 0.0, "RPBE": 0.0}, {"member": "CoCl2", "note": "For this halide the functionals may err downhill. rev-vdW-DF2's enthalpy of 1/2 [CoCl2]2(g) → Co(s) + Cl2(g) at 25 °C is 0.99 eV, 40% under ωB97M-V's 1.66 (which uses the metal's measured sublimation), and optB88-vdW's is near it. So their growth, above all by the precursor alone, may be false or begin too cold. In rev-vdW-DF2 CoCl2's dose is over 10,000 times its vapour pressure at 50 to 225 °C, so it would probably just condense there. The model doesn't let it, so any growth there may be false. At 75 to 325 °C in rev-vdW-DF2; 200 to 400 °C in r²SCAN+rVV10; 75 to 375 °C in optB88-vdW; 200 to 400 °C in RPBE growth counts as unlimited only because it's over 30 atoms a nm². It may be saturated, since one layer of Si or B can reduce about 40. Near or below the simulated amounts of B*, DFT's layers rebuild the face or react, so their saturation is unsure, and a real face may go on reacting.", "rev-vdW-DF2": 0.0, "r²SCAN+rVV10": 0.0, "optB88-vdW": 0.0, "RPBE": 0.0}], "agreement": {"margin": 25.0, "all methods but RPBE": {"on_each_member's_sign": {"agree": 0, "disagree": 0, "too_close_to_tell": 6}, "on_each_pair's_order": {"agree": 0, "disagree": 0, "too_close_to_tell": 15}}, "all methods": {"on_each_member's_sign": {"agree": 0, "disagree": 0, "too_close_to_tell": 6}, "on_each_pair's_order": {"agree": 0, "disagree": 0, "too_close_to_tell": 15}}, "r²SCAN+rVV10 against rev-vdW-DF2": {"on_each_member's_sign": {"agree": 0, "disagree": 0, "too_close_to_tell": 6}, "on_each_pair's_order": {"agree": 0, "disagree": 0, "too_close_to_tell": 15}, "mean_difference": 0.0, "mean_absolute_difference_as_percent_of_the_mean_size": null, "mean_absolute_difference_in_changes_between_members_as_percent_of_their_mean_size": null}, "optB88-vdW against rev-vdW-DF2": {"on_each_member's_sign": {"agree": 0, "disagree": 0, "too_close_to_tell": 6}, "on_each_pair's_order": {"agree": 0, "disagree": 0, "too_close_to_tell": 15}, "mean_difference": 0.0, "mean_absolute_difference_as_percent_of_the_mean_size": null, "mean_absolute_difference_in_changes_between_members_as_percent_of_their_mean_size": null}, "RPBE against rev-vdW-DF2": {"on_each_member's_sign": {"agree": 0, "disagree": 0, "too_close_to_tell": 6}, "on_each_pair's_order": {"agree": 0, "disagree": 0, "too_close_to_tell": 15}, "mean_difference": 0.0, "mean_absolute_difference_as_percent_of_the_mean_size": null, "mean_absolute_difference_in_changes_between_members_as_percent_of_their_mean_size": null}}}]}